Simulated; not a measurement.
{"subject": "Diffusion of Sb in place of Si, with one Si vacancy, along the coherent interface of C54 TiSi2(001) with O-terminated α-quartz SiO2(0001)", "series": ["Vacancies, alone or with a guest, diffusing along the coherent interface of C54 TiSi2(001) with O-terminated α-quartz SiO2(0001), in which the moving element changes", "Diffusion of Sb in place of Si, with one Si vacancy, along interfaces of TiSi2 (C54), in which the liner or cap changes"], "method": "Plane-wave PAW r²SCAN, at a cutoff of 540 eV, with no spin–orbit coupling, zero-point energy, tunnelling or entropy. The periodic cell has 108 sites and one defect, 8.2 Å from its images. Its size is fixed, as are the atoms at its second interface, 12.8 Å away through the TiSi2 and 11.5 Å on the other side. The perfect crystal's cell has 96 sites, and meshes that are about as dense. A learned potential proposed the defect's forms and the hops between them, some of several atoms at once, from 4.5 Å into the TiSi2, where heights are negative, to 1.0 Å beyond the interface. Any Si site of the SiO2 in that zone counted as the wire's do. The guest wasn't tried on the other sites of the SiO2 or inside that, where it may lie lower. An optimiser of ours then relaxed on r²SCAN's forces the forms that might be lowest, and the forms and saddles of the lowest routes, aiming at 0.03 eV/Å, on 6 k-points and with a Gaussian smearing of 0.25 eV. Those runs had no spin. It passed by those of the host's hops that the potential, corrected by the case's DFT results, put about 0.3 eV or more under their route's top. Hops in which atoms pass from site to site in a ring round the cell, or that take an antisite about half its width from the rest of the defect, were left out. Each relaxed hop was traced from end to end, in steps that move no atom by more than about 1 Å, so a short one may have no points but its ends and its top. No frequencies were calculated. Each energy is a single point on 41 k-points, with a search for lower electronic states, extrapolated from a smearing of 0.15 eV. There the program solves a few k-points and interpolates to the rest, and the search's trials take a coarser mesh. The other methods are such single points on r²SCAN's deciding structures, on 41 k-points, scaled to their own volume of TiSi2: PBEsol (510 eV, lengths × 0.996) and RPBE (510 eV, lengths × 1.0114). Lengths, charges and moments are r²SCAN's. A route is a chain of hops that carries Sb on without end, at least partly along the named direction, and its migration barrier is its highest point over that defect's lowest form. A guest and its vacancy or extra atom travel together, within about half the cell's width, so routes on which they part are left out. Of the host's atoms only Si was sent from site to site, so forms and routes with antisites weren't sought, though any that turned up count. They could raise or lower the barrier. Each migration barrier counts from the lowest state in its own cell, so where the interface binds the mover it can have a higher one than the crystal and still carry more.", "known_errors": "In random cases without a gap, a second search, twice as hard and on another potential, changed the easiest direction's value by 0.03 eV on average (2% of the mean value), and by over 0.1 eV in 4 of 32, and the other direction's by 0.02 eV on average (1% of the mean value), and by over 0.1 eV in 3 of 32. In tests, mostly of metals' grain boundaries, a new search in a cell of about twice the area changed the easiest direction's value by 0.15 eV on average (8% of the mean value), and by over 0.1 eV in 7 of 12, and the other direction's by 0.13 eV on average (6% of the mean value), and by over 0.1 eV in 3 of 11. One ordered boundary or interface at 0 K isn't a real one, which is more disordered and has many routes. ", "lab_check": "This sort missed its lab check, of activation energies along wires' interfaces. Differences between liners or caps were off by 0.39 eV, or 128% of their measured size. Real liners and caps are often amorphous, and ours are crystals.", "clean_interface": {"method": "r²SCAN", "surface_cells_of_wire_and_partner": [1, 1], "angle_between_their_shortest_lattice_vectors_deg": 0.1, "wire_strain_percent": 0, "partner_principal_strains_percent": [-2.9, -3.4], "wire_thickness_A": 12.8, "partner_thickness_A": 11.4, "wire_atoms_in_a_full_layer": 9, "wire_atoms_added_at_the_interface": -6, "wires_outer_layers": [{"atoms": 3, "spacing_from_the_partners_first_layer_A": 0.36}, {"atoms": 9, "spacing_from_the_partners_first_layer_A": 2.23}], "pairs_across_the_interface": {"Si-O": {"shortest_A": 1.65, "within_2.12_A": {"pairs_per_nm2": 6.8, "mean_A": 1.7}}, "Si-Si": {"shortest_A": 2.88}, "Ti-O": {"shortest_A": 1.94, "within_2.71_A": {"pairs_per_nm2": 11.9, "mean_A": 2.22}}, "Ti-Si": {"shortest_A": 2.91, "within_3.25_A": {"pairs_per_nm2": 3.4, "mean_A": 3.07}}}, "work_of_parting_one_layer_within_the_wire_J_m2": 3.26, "found_by": "learned potentials' searches over translations and the number of the wire's formula units, with the lowest forms relaxed in r²SCAN. The orientation and termination were chosen, and the interface was kept sharp."}, "in_the_perfect_crystal": [{"defect": "Sb in place of Si, with one Si vacancy", "searched": {"PET-MAD": {"starts": 48, "forms": 22, "paths": 80}, "r²SCAN": {"forms": 7, "paths": 5, "further_tops_looked_at": 2}}, "forms": [{"form": "A", "Sb": {"neighbours_A": {"Ti": [2.61, 2.7, 2.7, 2.85, 2.88], "Si": [2.74, 2.77, 2.8, 2.99, 3.08, 3.08, 3.27, 3.38]}, "next_atom_beyond_those_A": 4.06, "Voronoi_volume_A3": 17.2, "from_the_nearest_Si_site_A": 0.21, "Bader_charge_e": -0.59}, "emptiest_Si_site_before_it_was_emptied": {"neighbours_A": {"Si": [2.52, 2.52, 2.67, 2.79, 2.79, 3.19, 3.19, 3.19, 3.19], "Ti": [2.55, 2.55, 2.74, 2.74, 2.78]}, "next_atom_beyond_those_A": 4.18, "Voronoi_volume_A3": 13.9}, "nearest_atom_to_that_site_now_A": 2.31, "Sb_to_that_A": 2.31, "over_the_lowest_form_eV": {"r²SCAN": 0.0}}, {"form": "B", "Sb": {"neighbours_A": {"Ti": [2.6, 2.65, 2.75, 2.77, 2.91], "Si": [2.63, 2.75, 2.87, 2.96, 3.1, 3.23, 3.25, 3.3]}, "next_atom_beyond_those_A": 4.08, "Voronoi_volume_A3": 16.7, "from_the_nearest_Si_site_A": 0.18, "Bader_charge_e": -0.67}, "emptiest_Si_site_before_it_was_emptied": {"neighbours_A": {"Si": [2.52, 2.52, 2.67, 2.79, 2.79, 3.19, 3.19, 3.19, 3.19], "Ti": [2.55, 2.55, 2.74, 2.74, 2.78]}, "next_atom_beyond_those_A": 4.18, "Voronoi_volume_A3": 13.9}, "nearest_atom_to_that_site_now_A": 2.54, "Sb_to_that_A": 2.61, "over_the_lowest_form_eV": {"r²SCAN": 0.13}}, {"form": "C", "Sb": {"neighbours_A": {"Ti": [2.63, 2.63, 2.76, 2.77, 2.84], "Si": [2.68, 2.68, 2.82, 2.9, 2.91, 3.19, 3.21, 3.22, 3.23]}, "next_atom_beyond_those_A": 4.17, "Voronoi_volume_A3": 15.4, "from_the_nearest_Si_site_A": 0.03, "Bader_charge_e": -0.59}, "emptiest_Si_site_before_it_was_emptied": {"neighbours_A": {"Si": [2.52, 2.52, 2.67, 2.79, 2.79, 3.19, 3.19, 3.19, 3.19], "Ti": [2.55, 2.55, 2.74, 2.74, 2.78]}, "next_atom_beyond_those_A": 4.18, "Voronoi_volume_A3": 13.9}, "nearest_atom_to_that_site_now_A": 2.52, "Sb_to_that_A": 4.73, "over_the_lowest_form_eV": {"r²SCAN": 0.44}}, {"form": "D", "Sb": {"neighbours_A": {"Ti": [2.62, 2.62, 2.77, 2.77, 2.82], "Si": [2.69, 2.69, 2.79, 2.89, 2.89, 3.21, 3.21, 3.22, 3.22]}, "next_atom_beyond_those_A": 4.19, "Voronoi_volume_A3": 15.3, "from_the_nearest_Si_site_A": 0.01, "Bader_charge_e": -0.6}, "emptiest_Si_site_before_it_was_emptied": {"neighbours_A": {"Si": [2.52, 2.52, 2.67, 2.79, 2.79, 3.19, 3.19, 3.19, 3.19], "Ti": [2.55, 2.55, 2.74, 2.74, 2.78]}, "next_atom_beyond_those_A": 4.18, "Voronoi_volume_A3": 13.9}, "nearest_atom_to_that_site_now_A": 2.52, "Sb_to_that_A": 5.47, "over_the_lowest_form_eV": {"r²SCAN": 0.49}}], "main_hops": [{"hop": 1, "between_forms": ["B", "B"], "atoms_that_move_A": [["Sb", 2.43]], "Sb_at_the_top": {"neighbours_A": {"Si": [2.53, 2.53], "Ti": [2.61, 2.61, 2.61, 2.97, 2.97]}, "next_atom_beyond_those_A": 3.61, "Voronoi_volume_A3": 18.7, "Bader_charge_e": -0.83}, "top_over_its_two_ends_eV": {"r²SCAN": [0.59, 0.59]}, "top_over_the_lowest_form_eV": {"r²SCAN": 0.73}}, {"hop": 2, "between_forms": ["D", "C"], "atoms_that_move_A": [["Si", 2.65]], "Si_at_the_top": {"neighbours_A": {"Si": [2.31, 2.34], "Ti": [2.49, 2.5, 2.53, 2.82, 2.98]}, "next_atom_beyond_those_A": 3.54, "Voronoi_volume_A3": 16.7, "Bader_charge_e": -0.71}, "top_over_its_two_ends_eV": {"r²SCAN": [0.41, 0.45]}, "top_over_the_lowest_form_eV": {"r²SCAN": 0.89}}], "lowest_route_in_any_direction": {"hops_in_a_repeat": 10, "repeat_A": 4.75, "highest_hop": 2, "migration_barrier_eV": {"r²SCAN": 0.89, "PBEsol": 1.01, "RPBE": 0.9}}}], "at_the_interface": [{"defect": "Sb in place of Si, with one Si vacancy", "searched": {"PET-MAD": {"starts": 206, "forms": 214, "paths": 351}, "r²SCAN": {"forms": 43, "paths": 16, "further_tops_looked_at": 38}}, "forms": [{"form": "A", "Sb": {"height_A": -0.93, "neighbours_A": {"Ti": [2.78, 2.81, 2.89, 2.92], "Si": [2.8, 2.92, 2.93, 2.94]}, "next_atom_beyond_those_A": 3.33, "Voronoi_volume_A3": 20.5, "from_the_nearest_Si_site_A": 0.56, "Bader_charge_e": -0.43}, "emptiest_Si_site_before_it_was_emptied": {"height_A": 0.41, "neighbours_A": {"O": [1.65, 1.75]}, "next_atom_beyond_those_A": 2.29, "Voronoi_volume_A3": 12.3}, "nearest_atom_to_that_site_now_A": 1.29, "Sb_to_that_A": 3.44, "host_atoms_well_off_their_sites": 1, "over_the_lowest_form_eV": {"r²SCAN": 0.0}}, {"form": "B", "Sb": {"height_A": -0.98, "neighbours_A": {"Ti": [2.77, 2.82, 2.85, 2.86], "Si": [2.79, 2.95, 3.05, 3.09, 3.32], "O": [3.28]}, "next_atom_beyond_those_A": 3.56, "Voronoi_volume_A3": 21.0, "from_the_nearest_Si_site_A": 0.48, "Bader_charge_e": -0.49}, "emptiest_Si_site_before_it_was_emptied": {"height_A": -1.35, "neighbours_A": {"Si": [2.29, 2.49, 2.55, 2.76, 2.93], "Ti": [2.56, 2.65, 2.78, 2.92]}, "next_atom_beyond_those_A": 3.14, "Voronoi_volume_A3": 15.5}, "nearest_atom_to_that_site_now_A": 1.42, "Sb_to_that_A": 2.5, "host_atoms_well_off_their_sites": 2, "over_the_lowest_form_eV": {"r²SCAN": 0.07}}, {"form": "C", "Sb": {"height_A": -0.59, "neighbours_A": {"O": [2.24]}, "next_atom_beyond_those_A": 2.74, "Voronoi_volume_A3": 18.1, "from_the_nearest_Si_site_A": 0.8, "Bader_charge_e": 0.11}, "emptiest_Si_site_before_it_was_emptied": {"height_A": 0.41, "neighbours_A": {"O": [1.65, 1.75]}, "next_atom_beyond_those_A": 2.29, "Voronoi_volume_A3": 12.3}, "nearest_atom_to_that_site_now_A": 1.61, "Sb_to_that_A": 1.61, "over_the_lowest_form_eV": {"r²SCAN": 0.51}}, {"form": "D", "Sb": {"height_A": -0.82, "neighbours_A": {"Si": [2.8, 2.86, 2.89, 2.95], "Ti": [2.84, 2.85, 2.91, 2.93]}, "next_atom_beyond_those_A": 3.34, "Voronoi_volume_A3": 20.7, "from_the_nearest_Si_site_A": 0.66, "moment_muB": 0.04}, "emptiest_Si_site_before_it_was_emptied": {"height_A": 0.41, "neighbours_A": {"O": [1.65, 1.75]}, "next_atom_beyond_those_A": 2.29, "Voronoi_volume_A3": 12.3}, "nearest_atom_to_that_site_now_A": 1.84, "Sb_to_that_A": 3.49, "over_the_lowest_form_eV": {"r²SCAN": 0.55}}, {"form": "E", "Sb": {"height_A": -1.02, "neighbours_A": {"Si": [2.5, 2.77, 3.04, 3.14, 3.2], "Ti": [2.66, 2.79, 2.93, 3.08]}, "next_atom_beyond_those_A": 3.29, "Voronoi_volume_A3": 20.9, "from_the_nearest_Si_site_A": 0.39, "Bader_charge_e": -0.54}, "emptiest_Si_site_before_it_was_emptied": {"height_A": -1.37, "neighbours_A": {"Si": [2.36, 2.48, 2.56, 2.79, 2.99], "Ti": [2.55, 2.69, 2.79, 2.83]}, "next_atom_beyond_those_A": 3.12, "Voronoi_volume_A3": 15.7}, "nearest_atom_to_that_site_now_A": 2.29, "Sb_to_that_A": 2.29, "over_the_lowest_form_eV": {"r²SCAN": 0.84}}, {"form": "F", "Sb": {"height_A": -1.07, "neighbours_A": {"Si": [2.58, 2.75, 2.88, 2.97], "Ti": [2.77, 2.81, 2.83, 2.85]}, "next_atom_beyond_those_A": 3.34, "Voronoi_volume_A3": 19.5, "from_the_nearest_Si_site_A": 0.24, "Bader_charge_e": -0.58}, "emptiest_Si_site_before_it_was_emptied": {"height_A": -1.45, "neighbours_A": {"Si": [2.41, 2.55, 2.62, 2.99, 3.07, 3.16], "Ti": [2.54, 2.6, 2.82, 2.87]}, "next_atom_beyond_those_A": 3.54, "Voronoi_volume_A3": 18.2}, "nearest_atom_to_that_site_now_A": 1.41, "Sb_to_that_A": 4.75, "host_atoms_well_off_their_sites": 1, "over_the_lowest_form_eV": {"r²SCAN": 0.86}}], "main_hops": [{"hop": 1, "between_forms": ["one that isn't listed", "one that isn't listed"], "atoms_that_move_A": [["Si", 2.48]], "Si_at_the_top": {"height_A": -1.58, "neighbours_A": {"Si": [2.33, 2.39, 2.56], "Ti": [2.46, 2.51, 2.68]}, "next_atom_beyond_those_A": 3.23, "Voronoi_volume_A3": 16.8, "Bader_charge_e": -0.7, "moment_muB": 0.0}, "top_over_the_lowest_form_eV": {"r²SCAN": 2.01}}, {"hop": 2, "between_forms": ["one that isn't listed", "one that isn't listed"], "atoms_that_move_A": [["Si", 1.51], ["Si", 1.34]], "Si_at_the_top": {"height_A": -1.12, "neighbours_A": {"Si": [2.28, 2.57], "Ti": [2.52, 2.56, 2.72]}, "next_atom_beyond_those_A": 3.01, "Voronoi_volume_A3": 17.1, "moment_muB": -0.01}, "top_over_the_lowest_form_eV": {"r²SCAN": 2.06}}, {"hop": 3, "between_forms": ["E", "F"], "atoms_that_move_A": [["Si", 2.86], ["Si", 1.13]], "Si_at_the_top": {"height_A": -0.99, "neighbours_A": {"Si": [2.42], "Ti": [2.5, 2.52, 2.59]}, "next_atom_beyond_those_A": 3.26, "Voronoi_volume_A3": 21.2, "Bader_charge_e": -0.66}, "top_over_its_two_ends_eV": {"r²SCAN": [1.25, 1.22]}, "top_over_the_lowest_form_eV": {"r²SCAN": 2.08}}, {"hop": 4, "between_forms": ["D", "C"], "atoms_that_move_A": [["Si", 2.82], ["Sb", 2.72]], "Sb_at_the_top": {"height_A": 0.43, "neighbours_A": {"O": [2.1], "Si": [2.47]}, "next_atom_beyond_those_A": 2.79, "Voronoi_volume_A3": 20.3}, "top_over_its_two_ends_eV": {"r²SCAN": [1.56, 1.6]}, "top_over_the_lowest_form_eV": {"r²SCAN": 2.11}}], "lowest_route_along_[110]": {"hops_in_a_repeat": 19, "repeat_A": {"[110]": 7.12, "the normal to [110]": 4.13}, "highest_hop": 4, "migration_barrier_eV": {"r²SCAN": 2.11, "PBEsol": 2.47, "RPBE": 2.23}}, "lowest_route_along_the_normal_to_[110]": {"hops_in_a_repeat": 19, "repeat_A": {"[110]": 7.12, "the normal to [110]": 4.13}, "highest_hop": 4, "migration_barrier_eV": {"r²SCAN": 2.11, "PBEsol": 2.47, "RPBE": 2.23}}}], "result": {"in the perfect crystal": {"migration_barrier_eV": {"r²SCAN": 0.89, "PBEsol": 1.01, "RPBE": 0.9}}, "along [110]": {"migration_barrier_eV": {"r²SCAN": 2.11, "PBEsol": 2.47, "RPBE": 2.23}}, "along the normal to [110]": {"migration_barrier_eV": {"r²SCAN": 2.11, "PBEsol": 2.47, "RPBE": 2.23}}, "segregation_energy_eV_negative_if_bound": {"r²SCAN": -2.71, "PBEsol": -3.01, "RPBE": -2.71}, "easiest_top_over_the_lowest_state_in_the_perfect_crystal_eV": {"r²SCAN": -0.6, "PBEsol": -0.54, "RPBE": -0.48}, "easiest_direction_less_the_perfect_crystal_eV": {"r²SCAN": 1.22, "PBEsol": 1.46, "RPBE": 1.33}, "agreement": "The methods agree on the sign. In r²SCAN, PBEsol and RPBE the migration barrier is higher along the interface. They span 0.24 eV, or 16% of the largest.", "with_the_segregation_energy_counted": {"about": "That difference plus the segregation energy is the change in the activation energy of the flux that this defect carries, while it's dilute and in equilibrium with the perfect crystal. A strongly bound one soon fills its sites, and then gains less. Another defect may carry more.", "easiest_direction_less_the_perfect_crystal_eV": {"r²SCAN": -1.49, "PBEsol": -1.55, "RPBE": -1.38}, "agreement": "The methods agree on the sign. In r²SCAN, PBEsol and RPBE that flux has a lower activation energy along the interface. They span 0.17 eV, or 11% of the largest."}, "log10_rates": {"about": "The common logarithm of (kT/h) exp(−E/kT), per second, with that migration barrier as E. The prefactor is assumed, and entropies and correlation are left out, so it may be off by a few powers of ten. It's for a defect that is already there.", "at_100_C": {"easiest direction": {"r²SCAN": -15.6, "PBEsol": -20.5, "RPBE": -17.2, "spread": 4.9}, "perfect crystal": {"r²SCAN": 0.9, "PBEsol": -0.8, "RPBE": 0.7, "spread": 1.7}}, "at_400_C": {"easiest direction": {"r²SCAN": -2.7, "PBEsol": -5.3, "RPBE": -3.5, "spread": 2.6}, "perfect crystal": {"r²SCAN": 6.5, "PBEsol": 5.6, "RPBE": 6.4, "spread": 0.9}}}}, "structures": {"of": "Sb in place of Si, with one Si vacancy, at the interface, relaxed in r²SCAN", "cell_A": [[7.1153, 4.1324, 0.0], [-7.1577, 4.1324, 0.0], [-1.769, 0.4366, 24.2586]], "interface_at_z_A": 12.13, "symbols": "Ti Ti Ti O O O O O O Si Si Si Si Si Si Si Si Si Ti Ti Ti Ti Ti Ti Ti Ti Ti Ti Ti Ti Ti Ti Ti Ti O O O O O O O O O O O O O O O O O O O O O O O O O O O O O O Si Si Si Si Si Si Si Si Si Si Si Si Si Si Si Si Si Si Si Si Si Si Si Si Si Si Si Si Si Si Si Si Si Si Si Si Si Si Si Si Si Si Sb", "lowest_form_A": [[-0.74, 3.1, 24.09], [-3.14, 7.23, 24.09], [-5.5, 3.09, 24.1], [-2.79, 7.75, 22.32], [-5.15, 3.6, 22.32], [-0.38, 3.61, 22.32], [-4.78, 6.1, 22.79], [-0.05, 6.12, 22.8], [-2.4, 2.0, 22.81], [-5.93, 4.08, 0.25], [-3.81, 5.6, 0.04], [-1.17, 4.09, 0.25], [0.94, 5.61, 0.06], [3.59, 4.08, 0.24], [-1.42, 1.47, 0.06], [-2.28, 0.86, 21.63], [-4.68, 4.95, 21.62], [0.07, 4.98, 21.63], [-0.18, 0.64, 2.21], [-2.59, 4.77, 2.2], [2.17, 4.77, 2.2], [-4.94, 4.76, 4.41], [-0.18, 4.75, 4.41], [4.58, 4.76, 4.4], [0.99, 6.78, 6.55], [-1.38, 2.66, 6.52], [3.39, 2.66, 6.56], [-3.68, 2.65, 8.62], [1.03, 2.68, 8.76], [-1.35, 6.77, 8.7], [2.36, 4.83, 10.85], [-0.06, 0.55, 10.92], [-2.64, 4.55, 10.97], [-4.94, 4.27, 12.8], [2.49, 4.47, 12.98], [-6.93, 4.61, 12.92], [-2.92, 4.53, 13.06], [-3.02, 6.9, 13.98], [-5.2, 2.75, 13.84], [-0.38, 2.88, 13.42], [3.87, 5.58, 14.96], [-5.59, 5.62, 14.81], [-0.94, 5.48, 14.82], [-3.29, 4.81, 15.64], [1.46, 4.77, 15.43], [-0.84, 0.9, 15.38], [4.37, 3.64, 16.74], [-5.38, 3.73, 16.74], [-0.51, 3.62, 16.7], [-4.78, 6.19, 17.32], [-0.0, 6.08, 17.28], [-2.29, 1.92, 17.39], [2.47, 4.3, 18.56], [-7.18, 4.21, 18.62], [-2.33, 4.23, 18.6], [-2.85, 6.68, 19.15], [-5.22, 2.58, 19.13], [-0.39, 2.58, 19.15], [-3.16, 1.39, 20.37], [-5.55, 5.44, 20.34], [-0.8, 5.49, 20.35], [-3.17, 4.83, 21.06], [1.57, 4.86, 21.04], [-7.94, 4.88, 21.08], [-4.96, 3.34, 2.28], [2.19, 2.03, 2.26], [-0.2, 3.35, 2.28], [-0.22, 6.16, 2.26], [4.55, 3.34, 2.28], [-2.57, 2.04, 2.26], [2.22, 6.14, 4.4], [-2.6, 3.37, 4.38], [-0.13, 2.01, 4.4], [2.17, 3.36, 4.39], [-2.53, 6.14, 4.41], [-0.23, 7.49, 4.39], [3.34, 5.39, 6.52], [-3.72, 4.08, 6.54], [0.99, 1.3, 6.56], [1.04, 4.04, 6.55], [-1.42, 5.37, 6.56], [5.8, 4.04, 6.54], [3.45, 4.06, 8.68], [-1.3, 1.27, 8.65], [-6.13, 4.06, 8.64], [-3.73, 5.41, 8.74], [-1.31, 4.04, 8.69], [0.96, 5.34, 8.7], [4.65, 3.5, 10.76], [-2.38, 1.89, 10.72], [-4.91, 3.37, 10.59], [2.15, 1.94, 10.88], [-0.56, 3.05, 11.71], [3.31, 3.04, 12.59], [-2.48, 5.4, 14.37], [2.4, 5.46, 14.32], [0.04, 1.49, 14.17], [4.83, 5.06, 16.12], [-4.79, 5.09, 16.15], [-0.0, 5.01, 16.07], [3.4, 3.14, 17.95], [0.9, 7.23, 17.97], [-1.37, 3.1, 17.98], [-2.3, 5.31, 19.8], [2.46, 5.35, 19.79], [-7.06, 5.32, 19.8], [-0.18, 5.91, 11.2]], "top_of_the_easiest_route_A": [[-0.74, 3.1, 24.09], [-3.14, 7.23, 24.09], [-5.5, 3.09, 24.1], [-2.79, 7.75, 22.32], [-5.15, 3.6, 22.32], [-0.38, 3.61, 22.32], [-4.78, 6.1, 22.79], [-0.05, 6.12, 22.8], [-2.4, 2.0, 22.81], [-5.93, 4.08, 0.25], [-3.81, 5.6, 0.04], [-1.17, 4.09, 0.25], [0.94, 5.61, 0.06], [3.59, 4.08, 0.24], [-1.42, 1.47, 0.06], [-2.28, 0.86, 21.63], [-4.68, 4.95, 21.62], [0.07, 4.98, 21.63], [-0.17, 0.67, 2.19], [-2.57, 4.8, 2.19], [2.19, 4.8, 2.19], [-4.93, 4.8, 4.39], [-0.17, 4.79, 4.38], [4.6, 4.79, 4.39], [1.01, 6.88, 6.48], [-1.36, 2.69, 6.46], [3.41, 2.7, 6.54], [-3.69, 2.69, 8.61], [1.06, 2.74, 8.68], [-1.29, 6.81, 8.68], [2.28, 4.8, 10.81], [-0.07, 0.66, 10.91], [-2.66, 4.66, 11.05], [-5.05, 4.29, 12.83], [2.81, 4.69, 13.0], [-7.03, 4.72, 12.88], [-3.1, 4.57, 13.17], [-3.1, 6.92, 14.07], [-5.26, 2.81, 13.91], [-0.57, 2.92, 13.87], [3.79, 5.71, 15.19], [-5.67, 5.53, 14.84], [-1.09, 5.52, 15.01], [-3.38, 4.81, 15.75], [1.38, 4.77, 15.37], [-0.93, 0.7, 15.41], [4.25, 3.58, 16.77], [-5.46, 3.68, 16.78], [-0.5, 3.56, 16.76], [-4.92, 6.16, 17.38], [0.0, 5.99, 17.38], [-2.21, 1.81, 17.52], [2.42, 4.27, 18.61], [-7.22, 4.17, 18.68], [-2.33, 4.18, 18.63], [-2.91, 6.63, 19.16], [-5.22, 2.57, 19.18], [-0.35, 2.58, 19.22], [-3.15, 1.37, 20.36], [-5.53, 5.42, 20.33], [-0.8, 5.49, 20.35], [-3.16, 4.82, 21.09], [1.58, 4.86, 21.08], [-7.92, 4.88, 21.13], [-4.94, 3.38, 2.27], [2.2, 2.06, 2.24], [-0.18, 3.37, 2.27], [-0.21, 6.19, 2.24], [4.57, 3.37, 2.28], [-2.56, 2.06, 2.25], [2.24, 6.17, 4.38], [-2.59, 3.41, 4.36], [-0.11, 2.04, 4.36], [2.19, 3.4, 4.37], [-2.52, 6.18, 4.39], [-0.22, 7.53, 4.35], [3.38, 5.43, 6.5], [-3.71, 4.14, 6.52], [1.0, 1.35, 6.52], [1.03, 4.09, 6.51], [-1.38, 5.46, 6.51], [5.82, 4.1, 6.52], [3.51, 4.08, 8.68], [-1.29, 1.34, 8.64], [-6.1, 4.13, 8.65], [-3.76, 5.47, 8.75], [-1.54, 4.02, 8.52], [1.24, 5.52, 8.5], [4.74, 3.52, 10.76], [-2.31, 2.06, 10.69], [-4.99, 3.32, 10.63], [2.18, 2.05, 10.89], [-0.17, 4.77, 10.1], [3.44, 3.18, 12.6], [-2.61, 5.42, 14.49], [2.43, 5.54, 14.39], [-0.08, 1.47, 14.26], [4.79, 5.0, 16.22], [-4.9, 5.05, 16.22], [-0.04, 4.97, 16.13], [3.31, 3.08, 17.99], [0.86, 7.18, 18.04], [-1.35, 3.05, 18.04], [-2.31, 5.28, 19.81], [2.46, 5.34, 19.82], [-7.06, 5.3, 19.84], [-0.2, 4.52, 12.56]]}, "run_times": ["search for forms and paths on the learned potential PET-MAD (107 atoms): 4,127 s on 16 vCPUs (AMD EPYC).", "r²SCAN relaxations of forms, paths and saddles in the DFT code, 17 runs (107 atoms): 11 to 147 s each on one H100.", "force constants on the learned potential PET-MAD, from which DFT's optimiser starts, 12 runs (107 atoms): 29 to 287 s each on 8 vCPUs (AMD EPYC, Intel Xeon).", "search for forms and paths on the learned potential PET-MAD, 19 runs (95 to 107 atoms): 3 to 476 s each on 8 vCPUs (AMD EPYC, Intel Xeon).", "r²SCAN single point, with a search for lower electronic states, in the DFT code, 15 runs (95 to 108 atoms): 496 to 882 s each on 8 vCPUs (AMD EPYC, AMD EPYC 9755).", "r²SCAN single point, with a search for lower electronic states, in the DFT code, in which at least one calculation stopped for want of memory, 3 runs (107 atoms): 838 to 1,310 s each on 8 vCPUs (AMD EPYC 9755).", "r²SCAN single point, with a search for lower electronic states, in the DFT code, 3 runs (107 atoms): 38 to 52 s each on one H100.", "PBEsol stresses of the perfect crystal, for its lattice, in the DFT code (6 atoms): 76 s on 16 vCPUs (AMD EPYC).", "PBEsol single point, with a search for lower electronic states, in the DFT code, 7 runs (95 to 108 atoms): 261 to 449 s each on 8 vCPUs (AMD EPYC, AMD EPYC 9755, Intel Xeon).", "RPBE stresses of the perfect crystal, for its lattice, in the DFT code (6 atoms): 59 s on 16 vCPUs (AMD EPYC).", "RPBE single point, with a search for lower electronic states, in the DFT code, 7 runs (95 to 108 atoms): 208 to 400 s each on 8 vCPUs (AMD EPYC, AMD EPYC 9755).", "r²SCAN relaxations of forms, paths and saddles in the DFT code, 12 runs (95 atoms): 170 to 471 s each on 8 vCPUs (AMD EPYC 9755)."]}